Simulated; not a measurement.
{"subject": "Diffusion of Ru along the Σ5 (310)[001] symmetric tilt boundary of Ir (fcc)", "series": ["Solutes and the host's own atoms diffusing along the Σ5 (310)[001] symmetric tilt boundary of Ir (fcc), in which the moving element changes", "Diffusion of Ru along grain boundaries of Ir (fcc), in which the boundary changes", "Diffusion of Ru along the Σ5 (310)[001] symmetric tilt boundary of metals, in which the host changes"], "method": "Plane-wave PAW r²SCAN, at a cutoff of 570 eV, with no spin–orbit coupling, zero-point energy, tunnelling or entropy. The periodic cell has 176 sites and one defect, 9.8 Å from its images. Its size is fixed, as are the atoms at its second boundary, 13.8 Å away. The perfect crystal's cell has 108 sites, and meshes that are about as dense. A learned potential proposed the defect's forms and the hops between them, some of several atoms at once, within about 4.5 Å of the boundary. An optimiser of ours then relaxed on r²SCAN's forces the forms that might be lowest, and the forms and saddles of the lowest routes, aiming at 0.03 eV/Å, on 4 k-points and with a Gaussian smearing of 0.25 eV. Those runs had no spin. Hops in which atoms pass from site to site in a ring round the cell were left out. Each relaxed hop was traced from end to end, in steps that move no atom by more than about 1 Å, so a short one may have no points but its ends and its top. No frequencies were calculated. Each energy is a single point on 23 k-points, with a search for lower electronic states, extrapolated from a smearing of 0.15 eV. There the program solves a few k-points and interpolates to the rest, and the search's trials take a coarser mesh. The other methods are such single points on r²SCAN's deciding structures, on 23 k-points, scaled to their own volume of Ir: PBEsol (360 eV, lengths × 0.9959) and RPBE (360 eV, lengths × 1.011). Lengths, charges and moments are r²SCAN's. A route is a chain of hops that carries Ru on without end, at least partly along the named direction, and its migration barrier is its highest point over that defect's lowest form. A guest and its vacancy or extra atom travel together, within about half the cell's width, so routes on which they part are left out. Each activation energy counts from the lowest state in its own cell, so where the boundary binds the mover it can have a higher one than the crystal and still carry more. An activation energy adds the cost of forming that defect from the lowest state of Ru in the same cell, with the host's atoms taken from or given to the perfect crystal.", "known_errors": "In random cases without a gap, a second search, twice as hard and on another potential, changed the easiest direction's value by 0.03 eV on average (2% of the mean value), and by over 0.1 eV in 4 of 32, and the other direction's by 0.02 eV on average (1% of the mean value), and by over 0.1 eV in 3 of 32. In tests, mostly of metals' grain boundaries, a new search in a cell of about twice the area changed the easiest direction's value by 0.15 eV on average (8% of the mean value), and by over 0.1 eV in 7 of 12, and the other direction's by 0.13 eV on average (6% of the mean value), and by over 0.1 eV in 3 of 11. One ordered boundary or interface at 0 K isn't a real one, which is more disordered and has many routes.", "lab_check": "This sort missed its lab check, of activation energies in metals. Differences between guests in one metal were off by 0.41 eV, or 148% of their measured size. Differences between metals' self-diffusion were off by 0.50 eV, or 54% of their measured size. Most guests' measurements are of the triple product, which includes segregation, and were compared with the route's top over the guest in the perfect crystal. The median of three of our higher-energy boundaries stood for a polycrystal. Each was taken in its easiest direction, though a real polycrystal needs the harder ones too.", "clean_boundary": {"method": "r²SCAN", "crystal": "fcc", "sigma": 5, "disorientation_deg": 36.87, "energy_J_m2": 1.66, "excess_volume_A": 0.41, "work_of_separation_J_m2": 5.01, "roomiest_hole_radius_A": 2.13, "roomiest_hole_radius_in_the_bulk_A": 1.92, "repeat_in_coincidence_cells": 1, "found_by": "A search of 1,660 trials on interatomic potentials, ranked by the learned PET-MAD, varied the grains' slide, the boundary's number of atoms and its repeat, at the crystal's composition. r²SCAN relaxed the lowest candidates, and this is the lowest of those that ended soundly, or the simplest that ties with it."}, "doubts": ["Some of these results are doubtful; see the notes after them."], "in_the_perfect_crystal": [{"defect": "Ru on a site", "searched": {"PET-MAD": {"starts": 5, "forms": 1}, "r²SCAN": {"forms": 1}}, "forms": [{"form": "A", "Ru": {"neighbours_A": {"Ir": [2.71, 2.71, 2.71, 2.71, 2.71, 2.71, 2.71, 2.71, 2.71, 2.71, 2.71, 2.71]}, "next_atom_beyond_those_A": 3.84, "Voronoi_volume_A3": 14.0, "from_the_nearest_Ir_site_A": 0.0, "Bader_charge_e": 0.38}, "over_the_lowest_form_eV": {"r²SCAN": 0.0}}], "lowest_form_over_the_lowest_state_of_Ru_here_eV": {"r²SCAN": 0.0, "PBEsol": 0.0, "RPBE": 0.0}}, {"defect": "Ru in place of Ir, with one Ir vacancy", "searched": {"PET-MAD": {"starts": 20, "forms": 5, "paths": 9}, "r²SCAN": {"forms": 5, "paths": 2}}, "forms": [{"form": "A", "Ru": {"neighbours_A": {"Ir": [2.7, 2.7, 2.7, 2.7, 2.71, 2.71, 2.72, 2.72, 2.72, 2.72, 2.73, 2.73]}, "next_atom_beyond_those_A": 3.83, "Voronoi_volume_A3": 14.1, "from_the_nearest_Ir_site_A": 0.02, "Bader_charge_e": 0.4}, "emptiest_Ir_site_before_it_was_emptied": {"neighbours_A": {"Ir": [2.72, 2.72, 2.72, 2.72, 2.72, 2.72, 2.72, 2.72, 2.72, 2.72, 2.72, 2.72]}, "next_atom_beyond_those_A": 3.84, "Voronoi_volume_A3": 14.2}, "nearest_atom_to_that_site_now_A": 2.68, "Ru_to_that_A": 5.42, "over_the_lowest_form_eV": {"r²SCAN": 0.0}}, {"form": "B", "Ru": {"neighbours_A": {"Ir": [2.71, 2.71, 2.71, 2.71, 2.71, 2.71, 2.71, 2.71, 2.71, 2.71, 2.73, 2.73]}, "next_atom_beyond_those_A": 3.84, "Voronoi_volume_A3": 14.1, "from_the_nearest_Ir_site_A": 0.0, "Bader_charge_e": 0.38}, "emptiest_Ir_site_before_it_was_emptied": {"neighbours_A": {"Ir": [2.72, 2.72, 2.72, 2.72, 2.72, 2.72, 2.72, 2.72, 2.72, 2.72, 2.72, 2.72]}, "next_atom_beyond_those_A": 3.84, "Voronoi_volume_A3": 14.2}, "nearest_atom_to_that_site_now_A": 2.68, "Ru_to_that_A": 6.08, "over_the_lowest_form_eV": {"r²SCAN": 0.03}}, {"form": "C", "Ru": {"neighbours_A": {"Ir": [2.67, 2.68, 2.68, 2.68, 2.69, 2.69, 2.7, 2.72, 2.72, 2.72, 2.72]}, "next_atom_beyond_those_A": 3.8, "Voronoi_volume_A3": 14.9, "from_the_nearest_Ir_site_A": 0.02, "Bader_charge_e": 0.39}, "emptiest_Ir_site_before_it_was_emptied": {"neighbours_A": {"Ir": [2.72, 2.72, 2.72, 2.72, 2.72, 2.72, 2.72, 2.72, 2.72, 2.72, 2.72, 2.72]}, "next_atom_beyond_those_A": 3.84, "Voronoi_volume_A3": 14.2}, "nearest_atom_to_that_site_now_A": 2.67, "Ru_to_that_A": 2.7, "over_the_lowest_form_eV": {"r²SCAN": 0.14}}], "lowest_form_over_the_lowest_state_of_Ru_here_eV": {"r²SCAN": 1.66, "PBEsol": 1.9, "RPBE": 1.57}, "main_hops": [{"hop": 1, "between_forms": ["C", "C"], "atoms_that_move_A": [["Ru", 2.68]], "Ru_at_the_top": {"neighbours_A": {"Ir": [2.47, 2.47, 2.47, 2.47, 2.92, 2.92, 2.93, 2.93]}, "next_atom_beyond_those_A": 3.58, "Voronoi_volume_A3": 17.6, "Bader_charge_e": 0.53, "moment_muB": 1.6}, "top_over_its_two_ends_eV": {"r²SCAN": [2.61, 2.61]}, "top_over_the_lowest_form_eV": {"r²SCAN": 2.76}}], "lowest_route_in_any_direction": {"hops_in_a_repeat": 4, "repeat_A": 2.72, "highest_hop": 1, "migration_barrier_eV": {"r²SCAN": 2.76, "PBEsol": 3.0, "RPBE": 2.68}}}, {"defect": "Ru as an interstitial, or on a site beside an interstitial Ir atom", "not_calculated": "The learned potential put this defect's forms, and any routes that it found, over 1 eV above another's."}], "at_the_boundary": [{"defect": "Ru on a site", "searched": {"PET-MAD": {"starts": 23, "forms": 7}, "r²SCAN": {"forms": 5}}, "forms": [{"form": "A", "Ru": {"height_A": 3.52, "neighbours_A": {"Ir": [2.63, 2.63, 2.7, 2.71, 2.71, 2.71, 2.71, 2.72, 2.72, 2.73, 2.73, 2.74]}, "next_atom_beyond_those_A": 3.82, "Voronoi_volume_A3": 14.0, "from_the_nearest_Ir_site_A": 0.02, "Bader_charge_e": 0.42}, "over_the_lowest_form_eV": {"r²SCAN": 0.0}}, {"form": "B", "Ru": {"height_A": 2.91, "neighbours_A": {"Ir": [2.65, 2.66, 2.68, 2.68, 2.71, 2.71, 2.72, 2.72, 2.72, 2.73, 2.73, 2.73]}, "next_atom_beyond_those_A": 3.8, "Voronoi_volume_A3": 14.0, "from_the_nearest_Ir_site_A": 0.01, "Bader_charge_e": 0.38}, "over_the_lowest_form_eV": {"r²SCAN": 0.09}}], "lowest_form_over_the_lowest_state_of_Ru_here_eV": {"r²SCAN": 0.0, "PBEsol": 0.0, "RPBE": 0.0}}, {"defect": "Ru in place of Ir, with one Ir vacancy", "not_calculated": "The learned potential put this defect's forms, and any routes that it found, over 1 eV above another's."}, {"defect": "Ru as an interstitial, or on a site beside an interstitial Ir atom", "searched": {"PET-MAD": {"starts": 143, "forms": 113, "paths": 1041}, "r²SCAN": {"forms": 20, "paths": 12, "further_tops_looked_at": 17}}, "forms": [{"form": "A", "Ru": {"height_A": 1.81, "neighbours_A": {"Ir": [2.57, 2.57, 2.67, 2.67, 2.67, 2.69, 2.69, 2.7, 2.7, 2.71, 2.8, 2.8]}, "next_atom_beyond_those_A": 3.75, "Voronoi_volume_A3": 13.6, "from_the_nearest_Ir_site_A": 0.03, "Bader_charge_e": 0.4}, "Ir_atom_farthest_off_a_site": {"height_A": 1.21, "neighbours_A": {"Ir": [2.48, 2.54, 2.56, 2.57, 2.64, 2.67, 2.81, 2.84, 2.89, 3.19]}, "next_atom_beyond_those_A": 3.53, "Voronoi_volume_A3": 15.3, "from_the_nearest_Ir_site_A": 1.48}, "Ru_to_that_A": 4.31, "host_atoms_well_off_their_sites": 4, "over_the_lowest_form_eV": {"r²SCAN": 0.0}}, {"form": "B", "Ru": {"height_A": 2.39, "neighbours_A": {"Ir": [2.56, 2.61, 2.63, 2.66, 2.68, 2.68, 2.69, 2.72, 2.73, 2.76, 2.79, 2.81]}, "next_atom_beyond_those_A": 3.76, "Voronoi_volume_A3": 13.8, "from_the_nearest_Ir_site_A": 0.11, "Bader_charge_e": 0.39}, "Ir_atom_farthest_off_a_site": {"height_A": 1.21, "neighbours_A": {"Ir": [2.48, 2.54, 2.57, 2.57, 2.63, 2.67, 2.81, 2.84, 2.89, 3.18]}, "next_atom_beyond_those_A": 3.52, "Voronoi_volume_A3": 15.3, "from_the_nearest_Ir_site_A": 1.49}, "Ru_to_that_A": 3.76, "host_atoms_well_off_their_sites": 4, "over_the_lowest_form_eV": {"r²SCAN": 0.04}}, {"form": "C", "Ru": {"height_A": 1.17, "neighbours_A": {"Ir": [2.35, 2.45, 2.45, 2.53, 2.68, 2.69, 2.88, 2.88]}, "next_atom_beyond_those_A": 3.07, "Voronoi_volume_A3": 14.7, "from_the_nearest_Ir_site_A": 0.82, "Bader_charge_e": 0.37}, "Ir_atom_farthest_off_a_site": {"height_A": 0.3, "neighbours_A": {"Ru": [2.35], "Ir": [2.54, 2.54, 2.56, 2.56, 2.62, 2.68, 2.9, 2.91, 2.92]}, "next_atom_beyond_those_A": 3.38, "Voronoi_volume_A3": 14.1, "from_the_nearest_Ir_site_A": 1.72}, "Ru_to_that_A": 2.35, "host_atoms_well_off_their_sites": 2, "over_the_lowest_form_eV": {"r²SCAN": 0.16}}, {"form": "D", "Ru": {"height_A": 0.05, "neighbours_A": {"Ir": [2.54, 2.55, 2.58, 2.64, 2.65, 2.66, 2.69, 2.71, 2.75, 3.02]}, "next_atom_beyond_those_A": 3.41, "Voronoi_volume_A3": 15.0, "from_the_nearest_Ir_site_A": 1.3, "Bader_charge_e": 0.38}, "Ir_atom_farthest_off_a_site": {"height_A": 1.21, "neighbours_A": {"Ir": [2.48, 2.54, 2.57, 2.64, 2.66, 2.82, 2.85, 2.86], "Ru": [2.55]}, "next_atom_beyond_those_A": 3.18, "Voronoi_volume_A3": 15.2, "from_the_nearest_Ir_site_A": 1.49}, "Ru_to_that_A": 2.55, "host_atoms_well_off_their_sites": 3, "over_the_lowest_form_eV": {"r²SCAN": 0.18}}, {"form": "E", "Ru": {"height_A": 1.1, "neighbours_A": {"Ir": [2.67, 2.7, 2.71, 2.71, 2.72, 2.74, 2.74, 2.76, 2.78, 2.78, 2.83]}, "next_atom_beyond_those_A": 3.61, "Voronoi_volume_A3": 15.4, "from_the_nearest_Ir_site_A": 0.02, "Bader_charge_e": 0.35}, "Ir_atom_farthest_off_a_site": {"height_A": 1.22, "neighbours_A": {"Ir": [2.47, 2.54, 2.56, 2.57, 2.63, 2.67, 2.82, 2.89], "Ru": [2.83]}, "next_atom_beyond_those_A": 3.2, "Voronoi_volume_A3": 15.3, "from_the_nearest_Ir_site_A": 1.47}, "Ru_to_that_A": 2.83, "host_atoms_well_off_their_sites": 4, "over_the_lowest_form_eV": {"r²SCAN": 0.28}}, {"form": "F", "Ru": {"height_A": 1.23, "neighbours_A": {"Ir": [2.47, 2.51, 2.55, 2.55, 2.63, 2.67, 2.79, 2.85, 2.85]}, "next_atom_beyond_those_A": 3.2, "Voronoi_volume_A3": 15.0, "from_the_nearest_Ir_site_A": 1.47, "Bader_charge_e": 0.36}, "host_atoms_well_off_their_sites": 3, "over_the_lowest_form_eV": {"r²SCAN": 0.31}}, {"form": "G", "Ru": {"height_A": 1.87, "neighbours_A": {"Ir": [2.52, 2.55, 2.61, 2.62, 2.64, 2.66, 2.67, 2.68, 2.71, 2.78]}, "next_atom_beyond_those_A": 3.6, "Voronoi_volume_A3": 14.5, "from_the_nearest_Ir_site_A": 0.13, "Bader_charge_e": 0.36}, "Ir_atom_farthest_off_a_site": {"height_A": 0.31, "neighbours_A": {"Ir": [2.39, 2.53, 2.54, 2.55, 2.61, 2.66, 2.9, 2.91, 2.91], "Ru": [2.55]}, "next_atom_beyond_those_A": 3.36, "Voronoi_volume_A3": 14.1, "from_the_nearest_Ir_site_A": 1.74}, "Ru_to_that_A": 2.55, "host_atoms_well_off_their_sites": 3, "over_the_lowest_form_eV": {"r²SCAN": 0.33}}, {"form": "H", "Ru": {"height_A": 1.17, "neighbours_A": {"Ir": [2.68, 2.68, 2.69, 2.69, 2.69, 2.69, 2.69, 2.73, 2.8, 2.88]}, "next_atom_beyond_those_A": 3.52, "Voronoi_volume_A3": 16.1, "from_the_nearest_Ir_site_A": 0.11, "Bader_charge_e": 0.38}, "Ir_atom_farthest_off_a_site": {"height_A": 0.22, "neighbours_A": {"Ir": [2.37, 2.54, 2.55, 2.57, 2.59, 2.59, 2.6, 2.8, 2.8, 3.01]}, "next_atom_beyond_those_A": 3.53, "Voronoi_volume_A3": 14.0, "from_the_nearest_Ir_site_A": 1.54}, "Ru_to_that_A": 4.58, "host_atoms_well_off_their_sites": 2, "over_the_lowest_form_eV": {"r²SCAN": 0.36}}, {"form": "I", "Ru": {"height_A": 1.18, "neighbours_A": {"Ir": [2.61, 2.66, 2.67, 2.68, 2.69, 2.69, 2.7, 2.71, 2.75, 2.81]}, "next_atom_beyond_those_A": 3.6, "Voronoi_volume_A3": 15.7, "from_the_nearest_Ir_site_A": 0.1, "Bader_charge_e": 0.37}, "Ir_atom_farthest_off_a_site": {"height_A": 0.28, "neighbours_A": {"Ir": [2.4, 2.54, 2.54, 2.56, 2.56, 2.63, 2.67, 2.88, 2.9, 2.91]}, "next_atom_beyond_those_A": 3.4, "Voronoi_volume_A3": 14.2, "from_the_nearest_Ir_site_A": 1.71}, "Ru_to_that_A": 4.26, "host_atoms_well_off_their_sites": 3, "over_the_lowest_form_eV": {"r²SCAN": 0.38}}], "lowest_form_over_the_lowest_state_of_Ru_here_eV": {"r²SCAN": 1.66, "PBEsol": 1.7, "RPBE": 1.51}, "main_hops": [{"hop": 1, "between_forms": ["D", "I"], "atoms_that_move_A": [["Ru", 1.39], ["Ir", 1.3], ["Ir", 1.3], ["Ir", 0.87]], "Ru_at_the_top": {"height_A": 0.56, "neighbours_A": {"Ir": [2.52, 2.58, 2.61, 2.7, 2.75, 2.78, 2.93, 2.96, 3.07, 3.13, 3.15, 3.18]}, "next_atom_beyond_those_A": 3.2, "Voronoi_volume_A3": 16.1, "Bader_charge_e": 0.41, "moment_muB": 0.48}, "top_over_its_two_ends_eV": {"r²SCAN": [0.42, 0.23]}, "top_over_the_lowest_form_eV": {"r²SCAN": 0.6}}, {"hop": 2, "between_forms": ["one that isn't listed", "C"], "atoms_that_move_A": [["Ir", 1.46], ["Ir", 1.28], ["Ru", 0.9]], "Ru_at_the_top": {"height_A": 1.05, "neighbours_A": {"Ir": [2.72, 2.74, 2.74, 2.76, 2.76, 2.77, 2.77, 2.78, 2.85, 2.85, 2.95]}, "next_atom_beyond_those_A": 3.44, "Voronoi_volume_A3": 16.4, "Bader_charge_e": 0.38}, "top_over_the_lowest_form_eV": {"r²SCAN": 0.62}}, {"hop": 3, "between_forms": ["one that isn't listed", "one that isn't listed"], "atoms_that_move_A": [["Ir", 1.2]], "Ir_at_the_top": {"height_A": 0.51, "neighbours_A": {"Ir": [2.58, 2.59, 2.61, 2.7, 2.85, 2.86, 2.98, 2.98, 3.02, 3.03, 3.1, 3.1]}, "next_atom_beyond_those_A": 3.29, "Voronoi_volume_A3": 16.4, "Bader_charge_e": 0.01}, "top_over_the_lowest_form_eV": {"r²SCAN": 0.62}}, {"hop": 4, "between_forms": ["G", "F"], "atoms_that_move_A": [["Ru", 1.42], ["Ir", 1.33], ["Ir", 1.21], ["Ir", 0.86]], "Ru_at_the_top": {"height_A": 1.57, "neighbours_A": {"Ir": [2.46, 2.47, 2.49, 2.5, 2.55, 2.71, 2.71]}, "next_atom_beyond_those_A": 3.02, "Voronoi_volume_A3": 14.9, "Bader_charge_e": 0.36}, "top_over_its_two_ends_eV": {"r²SCAN": [0.32, 0.33]}, "top_over_the_lowest_form_eV": {"r²SCAN": 0.65}}, {"hop": 5, "between_forms": ["one that isn't listed", "E"], "atoms_that_move_A": [["Ir", 1.35], ["Ir", 1.26]], "Ir_at_the_top": {"height_A": 0.48, "neighbours_A": {"Ir": [2.58, 2.61, 2.68, 2.69, 2.76, 2.83, 3.01, 3.02, 3.03, 3.07, 3.13, 3.16, 3.18]}, "next_atom_beyond_those_A": 3.57, "Voronoi_volume_A3": 16.5, "Bader_charge_e": 0.05}, "top_over_the_lowest_form_eV": {"r²SCAN": 0.71}}, {"hop": 6, "between_forms": ["H", "E"], "atoms_that_move_A": [["Ir", 1.33], ["Ir", 1.24]], "Ir_at_the_top": {"height_A": 0.47, "neighbours_A": {"Ir": [2.56, 2.61, 2.67, 2.7, 2.73, 2.81, 2.97, 3.05, 3.06, 3.09, 3.14, 3.15, 3.15]}, "next_atom_beyond_those_A": 3.57, "Voronoi_volume_A3": 16.4, "Bader_charge_e": 0.05}, "top_over_its_two_ends_eV": {"r²SCAN": [0.35, 0.43]}, "top_over_the_lowest_form_eV": {"r²SCAN": 0.71}}, {"hop": 7, "between_forms": ["F", "C"], "atoms_that_move_A": [["Ir", 1.37], ["Ir", 1.36], ["Ir", 1.31], ["Ru", 0.92]], "Ru_at_the_top": {"height_A": 1.13, "neighbours_A": {"Ir": [2.41, 2.47, 2.52, 2.53, 2.54, 2.67, 2.76, 2.85, 3.0]}, "next_atom_beyond_those_A": 3.22, "Voronoi_volume_A3": 14.6, "Bader_charge_e": 0.38, "moment_muB": 0.58}, "top_over_its_two_ends_eV": {"r²SCAN": [0.42, 0.58]}, "top_over_the_lowest_form_eV": {"r²SCAN": 0.74}}], "lowest_route_along_[001]": {"hops_in_a_repeat": 6, "repeat_A": {"[001]": 3.85, "[1-30]": 0.0}, "highest_hop": 7, "migration_barrier_eV": {"r²SCAN": 0.74, "PBEsol": 0.71, "RPBE": 0.67}}, "lowest_route_along_[1-30]": {"hops_in_a_repeat": 18, "repeat_A": {"[001]": 0.0, "[1-30]": 6.08}, "highest_hop": 6, "migration_barrier_eV": {"r²SCAN": 0.71, "PBEsol": 0.7, "RPBE": 0.63}}}], "result": {"in the perfect crystal": {"carried_in_r²SCAN_by": "Ru in place of Ir, with one Ir vacancy", "activation_energy_eV": {"r²SCAN": 4.42, "PBEsol": 4.9, "RPBE": 4.26}}, "along [001]": {"carried_in_r²SCAN_by": "Ru as an interstitial, or on a site beside an interstitial Ir atom", "activation_energy_eV": {"r²SCAN": 2.39, "PBEsol": 2.41, "RPBE": 2.18}}, "along [1-30]": {"carried_in_r²SCAN_by": "Ru as an interstitial, or on a site beside an interstitial Ir atom", "activation_energy_eV": {"r²SCAN": 2.37, "PBEsol": 2.41, "RPBE": 2.14}}, "segregation_energy_eV_negative_if_bound": {"r²SCAN": -0.07, "PBEsol": -0.06, "RPBE": -0.06}, "easiest_top_over_the_lowest_state_in_the_perfect_crystal_eV": {"r²SCAN": 2.3, "PBEsol": 2.34, "RPBE": 2.08}, "easiest_direction_less_the_perfect_crystal_eV": {"r²SCAN": -2.05, "PBEsol": -2.49, "RPBE": -2.12}, "agreement": "The methods agree on the sign. In r²SCAN, PBEsol and RPBE the activation energy is lower along the boundary. They span 0.44 eV, or 18% of the largest.", "with_the_segregation_energy_counted": {"about": "That difference plus the segregation energy is the change in the activation energy of the flux of Ru, while it's dilute and in equilibrium with the perfect crystal. A strongly bound one soon fills its sites, and then gains less.", "easiest_direction_less_the_perfect_crystal_eV": {"r²SCAN": -2.12, "PBEsol": -2.56, "RPBE": -2.18}, "agreement": "The methods agree on the sign. In r²SCAN, PBEsol and RPBE that flux has a lower activation energy along the boundary. They span 0.44 eV, or 17% of the largest."}, "log10_rates": {"about": "The common logarithm of (kT/h) exp(−E/kT), per second, with that activation energy as E. The prefactor is assumed, and entropies and correlation are left out, so it may be off by a few powers of ten.", "at_100_C": {"easiest direction": {"r²SCAN": -19.1, "PBEsol": -19.7, "RPBE": -16.0, "spread": 3.7}, "perfect crystal": {"r²SCAN": -46.8, "PBEsol": -53.3, "RPBE": -44.6, "spread": 8.7}}, "at_400_C": {"easiest direction": {"r²SCAN": -4.6, "PBEsol": -4.9, "RPBE": -2.9, "spread": 2.0}, "perfect crystal": {"r²SCAN": -19.9, "PBEsol": -23.5, "RPBE": -18.7, "spread": 4.8}}}}, "structures": {"of": "Ru as an interstitial, or on a site beside an interstitial Ir atom, at the boundary, relaxed in r²SCAN", "cell_A": [[7.69, 6.0794, 0.0], [-7.69, 6.0794, 0.0], [0.0, 0.0, 27.5599]], "boundary_at_z_A": 13.78, "symbols": "Ir Ir Ir Ir Ir Ir Ir Ir Ir Ir Ir Ir Ir Ir Ir Ir Ir Ir Ir Ir Ir Ir Ir Ir Ir Ir Ir Ir Ir Ir Ir Ir Ir Ir Ir Ir Ir Ir Ir Ir Ir Ir Ir Ir Ir Ir Ir Ir Ir Ir Ir Ir Ir Ir Ir Ir Ir Ir Ir Ir Ir Ir Ir Ir Ir Ir Ir Ir Ir Ir Ir Ir Ir Ir Ir Ir Ir Ir Ir Ir Ir Ir Ir Ir Ir Ir Ir Ir Ir Ir Ir Ir Ir Ir Ir Ir Ir Ir Ir Ir Ir Ir Ir Ir Ir Ir Ir Ir Ir Ir Ir Ir Ir Ir Ir Ir Ir Ir Ir Ir Ir Ir Ir Ir Ir Ir Ir Ir Ir Ir Ir Ir Ir Ir Ir Ir Ir Ir Ir Ir Ir Ir Ir Ir Ir Ir Ir Ir Ir Ir Ir Ir Ir Ir Ir Ir Ir Ir Ir Ir Ir Ir Ir Ir Ir Ir Ir Ir Ir Ir Ir Ir Ir Ir Ir Ir Ru", "lowest_form_A": [[-0.96, 8.61, 0.59], [-2.88, 6.67, 1.09], [-0.96, 10.94, 1.81], [-0.96, 7.9, 25.75], [-2.88, 9.71, 26.47], [-0.96, 11.64, 26.97], [2.88, 2.53, 0.59], [0.96, 0.59, 1.09], [2.88, 4.87, 1.81], [2.88, 1.83, 25.75], [0.96, 3.63, 26.47], [2.88, 5.57, 26.97], [2.88, 8.61, 0.59], [0.96, 6.67, 1.09], [2.88, 10.94, 1.81], [2.88, 7.9, 25.75], [0.96, 9.71, 26.47], [2.88, 11.64, 26.97], [6.73, 8.61, 0.59], [4.81, 6.67, 1.09], [6.73, 10.94, 1.81], [6.73, 7.9, 25.75], [4.81, 9.71, 26.47], [6.73, 11.64, 26.97], [-2.88, 9.1, 2.31], [-0.96, 7.3, 2.9], [-2.88, 11.52, 3.53], [-0.96, 9.71, 4.18], [-2.88, 7.9, 4.74], [-0.96, 12.15, 5.34], [-2.88, 10.33, 5.96], [-0.97, 8.48, 6.58], [-2.88, 6.68, 7.17], [-0.96, 10.93, 7.75], [-2.89, 9.12, 8.43], [-0.98, 7.29, 9.04], [-2.89, 11.53, 9.53], [-0.94, 9.73, 10.13], [-2.89, 7.99, 11.01], [-0.95, 6.07, 11.44], [-4.2, 10.04, 12.57], [-1.57, 10.04, 12.57], [-0.94, 7.9, 13.84], [-2.89, 9.64, 14.63], [-0.97, 11.55, 14.86], [-2.89, 6.33, 13.19], [-0.9, 9.14, 16.18], [-2.89, 10.96, 16.8], [-0.97, 6.7, 17.35], [-2.88, 8.51, 17.99], [-0.96, 10.33, 18.58], [-2.89, 6.08, 19.15], [-0.96, 7.89, 19.78], [-2.88, 9.74, 20.41], [-0.96, 11.54, 21.0], [-2.88, 7.29, 21.6], [-0.96, 9.11, 22.22], [-2.88, 10.95, 22.82], [-0.96, 6.68, 23.38], [-2.88, 8.49, 24.02], [-0.96, 10.34, 24.66], [-2.88, 12.14, 25.26], [0.96, 3.02, 2.3], [2.88, 1.22, 2.9], [0.96, 5.45, 3.53], [2.88, 3.64, 4.18], [0.96, 1.82, 4.74], [2.88, 6.07, 5.34], [0.95, 4.25, 5.95], [2.89, 2.4, 6.59], [0.98, 0.61, 7.16], [2.88, 4.85, 7.75], [0.95, 3.03, 8.38], [2.9, 1.21, 9.04], [0.94, 5.46, 9.54], [2.86, 3.65, 10.13], [0.98, 1.77, 10.84], [2.87, -0.02, 11.44], [0.91, 4.18, 11.92], [2.86, 1.82, 13.85], [0.85, 0.38, 13.18], [0.88, 3.6, 14.38], [2.89, 5.47, 14.86], [0.93, 1.23, 15.57], [2.81, 3.06, 16.18], [0.95, 4.87, 16.74], [2.88, 0.62, 17.35], [0.94, 2.43, 18.0], [2.88, 4.26, 18.58], [0.94, -0.0, 19.18], [2.88, 1.82, 19.78], [0.96, 3.66, 20.4], [2.88, 5.46, 21.0], [0.96, 1.22, 21.6], [2.88, 3.03, 22.22], [0.96, 4.86, 22.82], [2.88, 0.6, 23.38], [0.96, 2.41, 24.03], [2.88, 4.26, 24.66], [0.96, 6.06, 25.25], [0.96, 9.1, 2.3], [2.88, 7.3, 2.9], [0.96, 11.53, 3.53], [2.88, 9.71, 4.16], [0.96, 7.9, 4.74], [2.89, 12.15, 5.34], [0.97, 10.33, 5.95], [2.88, 8.5, 6.56], [0.94, 6.69, 7.16], [2.9, 10.93, 7.78], [0.97, 9.11, 8.38], [2.87, 7.28, 8.97], [0.98, 11.54, 9.54], [2.88, 9.7, 10.19], [0.94, 7.85, 10.84], [2.87, 6.12, 11.32], [1.01, 10.26, 11.92], [2.88, 8.47, 12.65], [1.07, 6.46, 13.17], [1.03, 9.67, 14.38], [2.9, 11.55, 14.92], [0.98, 7.3, 15.57], [2.9, 9.11, 16.13], [0.97, 10.95, 16.74], [2.89, 6.69, 17.35], [0.98, 8.51, 18.0], [2.89, 10.33, 18.56], [0.98, 6.08, 19.18], [2.89, 7.9, 19.79], [0.96, 9.74, 20.4], [2.88, 11.53, 20.97], [0.96, 7.3, 21.6], [2.88, 9.11, 22.22], [0.96, 10.94, 22.82], [2.88, 6.68, 23.39], [0.96, 8.49, 24.03], [2.88, 10.34, 24.65], [0.96, 12.14, 25.25], [4.81, 9.1, 2.3], [6.73, 7.3, 2.9], [4.8, 11.53, 3.53], [6.72, 9.71, 4.16], [4.8, 7.9, 4.74], [6.72, 12.15, 5.34], [4.8, 10.33, 5.96], [6.74, 8.5, 6.56], [4.8, 6.7, 7.16], [6.71, 10.93, 7.78], [4.8, 9.12, 8.38], [6.74, 7.28, 8.97], [4.8, 11.58, 9.61], [6.72, 9.7, 10.19], [4.8, 7.82, 10.81], [6.74, 6.12, 11.32], [4.8, 10.23, 11.9], [6.72, 8.47, 12.65], [4.8, 6.42, 13.12], [4.8, 9.64, 14.35], [6.7, 11.54, 14.92], [4.8, 7.28, 15.55], [6.71, 9.11, 16.13], [4.8, 10.92, 16.73], [6.72, 6.69, 17.35], [4.8, 8.5, 17.97], [6.72, 10.33, 18.56], [4.8, 6.08, 19.2], [6.72, 7.9, 19.79], [4.8, 9.74, 20.39], [6.73, 11.53, 20.97], [4.81, 7.31, 21.62], [6.73, 9.11, 22.22], [4.81, 10.94, 22.81], [6.73, 6.68, 23.4], [4.81, 8.5, 24.04], [6.73, 10.34, 24.65], [4.81, 12.14, 25.25], [-2.89, 7.26, 15.59]], "top_of_the_easiest_route_A": [[-0.96, 8.61, 0.59], [-2.88, 6.67, 1.09], [-0.96, 10.94, 1.81], [-0.96, 7.9, 25.75], [-2.88, 9.71, 26.47], [-0.96, 11.64, 26.97], [2.88, 2.53, 0.59], [0.96, 0.59, 1.09], [2.88, 4.87, 1.81], [2.88, 1.83, 25.75], [0.96, 3.63, 26.47], [2.88, 5.57, 26.97], [2.88, 8.61, 0.59], [0.96, 6.67, 1.09], [2.88, 10.94, 1.81], [2.88, 7.9, 25.75], [0.96, 9.71, 26.47], [2.88, 11.64, 26.97], [6.73, 8.61, 0.59], [4.81, 6.67, 1.09], [6.73, 10.94, 1.81], [6.73, 7.9, 25.75], [4.81, 9.71, 26.47], [6.73, 11.64, 26.97], [-2.88, 9.1, 2.31], [-0.96, 7.3, 2.9], [-2.88, 11.53, 3.53], [-0.96, 9.72, 4.17], [-2.88, 7.9, 4.74], [-0.95, 12.15, 5.34], [-2.88, 10.34, 5.96], [-0.95, 8.51, 6.56], [-2.88, 6.7, 7.16], [-0.95, 10.94, 7.76], [-2.86, 9.12, 8.38], [-0.96, 7.29, 8.97], [-2.86, 11.55, 9.56], [-0.95, 9.73, 10.21], [-2.87, 7.91, 10.83], [-2.85, 10.34, 11.98], [-0.93, 8.55, 12.68], [-2.93, 6.65, 13.2], [-2.8, 9.5, 14.38], [-0.98, 11.53, 14.9], [-3.06, 7.25, 15.66], [-0.99, 9.2, 16.22], [-2.95, 10.9, 16.68], [-1.02, 6.69, 17.39], [-2.91, 8.51, 18.01], [-0.99, 10.33, 18.59], [-2.9, 6.07, 19.17], [-0.97, 7.89, 19.8], [-2.91, 9.74, 20.4], [-0.97, 11.53, 21.01], [-2.9, 7.29, 21.6], [-0.97, 9.11, 22.22], [-2.89, 10.94, 22.82], [-0.97, 6.67, 23.38], [-2.89, 8.49, 24.03], [-0.96, 10.34, 24.66], [-2.89, 12.14, 25.26], [0.96, 3.02, 2.31], [2.89, 1.22, 2.91], [0.96, 5.45, 3.54], [2.89, 3.64, 4.18], [0.97, 1.82, 4.75], [2.89, 6.08, 5.34], [0.97, 4.26, 5.97], [2.89, 2.42, 6.59], [0.97, 0.62, 7.16], [2.9, 4.86, 7.79], [0.97, 3.04, 8.41], [2.89, 1.21, 9.0], [0.98, 5.48, 9.57], [2.9, 3.66, 10.22], [0.98, 1.8, 10.84], [2.88, 0.01, 11.44], [0.98, 4.23, 11.96], [2.89, 2.45, 12.63], [0.97, 0.5, 13.2], [1.0, 3.31, 14.36], [2.94, 5.15, 14.24], [0.93, 1.12, 15.65], [2.86, 3.05, 16.11], [0.91, 4.88, 16.63], [2.84, 0.58, 17.4], [0.94, 2.44, 17.96], [2.85, 4.24, 18.54], [0.92, -0.01, 19.19], [2.86, 1.81, 19.78], [0.95, 3.65, 20.4], [2.86, 5.45, 20.98], [0.95, 1.21, 21.61], [2.87, 3.03, 22.22], [0.95, 4.86, 22.82], [2.88, 0.59, 23.39], [0.96, 2.41, 24.03], [2.88, 4.26, 24.66], [0.96, 6.06, 25.25], [0.96, 9.1, 2.31], [2.89, 7.3, 2.9], [0.96, 11.53, 3.52], [2.89, 9.72, 4.17], [0.97, 7.91, 4.74], [2.89, 12.16, 5.34], [0.97, 10.34, 5.95], [2.89, 8.5, 6.58], [0.97, 6.7, 7.16], [2.89, 10.94, 7.77], [0.96, 9.12, 8.37], [2.9, 7.3, 8.99], [0.98, 11.54, 9.58], [2.89, 9.73, 10.24], [0.98, 7.92, 10.78], [2.97, 6.12, 11.44], [0.97, 10.32, 11.98], [-0.98, 6.12, 11.38], [1.0, 6.62, 13.0], [0.98, 9.57, 14.42], [2.87, 11.53, 14.91], [1.74, 7.15, 15.32], [2.9, 9.18, 16.2], [0.93, 10.88, 16.75], [2.92, 6.67, 17.48], [0.95, 8.46, 17.96], [2.88, 10.32, 18.58], [0.93, 6.08, 19.13], [2.88, 7.89, 19.8], [0.95, 9.73, 20.38], [2.88, 11.53, 20.98], [0.95, 7.29, 21.59], [2.88, 9.11, 22.21], [0.96, 10.93, 22.81], [2.88, 6.67, 23.38], [0.96, 8.48, 24.03], [2.88, 10.34, 24.66], [0.96, 12.13, 25.25], [4.81, 9.1, 2.31], [6.73, 7.3, 2.91], [4.81, 11.53, 3.53], [6.73, 9.72, 4.18], [4.81, 7.9, 4.74], [6.74, 12.15, 5.34], [4.82, 10.34, 5.96], [6.74, 8.49, 6.59], [4.81, 6.7, 7.16], [6.74, 10.94, 7.78], [4.81, 9.13, 8.4], [6.75, 7.29, 9.0], [4.8, 11.56, 9.56], [6.74, 9.74, 10.2], [4.82, 7.91, 10.83], [6.76, 6.07, 11.41], [4.79, 10.34, 11.98], [6.76, 8.46, 12.64], [4.91, 6.64, 13.16], [4.69, 9.5, 14.37], [7.01, 13.08, 14.84], [4.74, 7.22, 15.59], [6.7, 9.09, 16.1], [4.81, 10.9, 16.73], [6.7, 6.67, 17.35], [4.81, 8.49, 18.0], [6.73, 10.33, 18.51], [4.82, 6.06, 19.2], [6.72, 7.89, 19.78], [4.81, 9.73, 20.4], [6.72, 11.52, 20.97], [4.8, 7.29, 21.61], [6.73, 9.11, 22.22], [4.8, 10.94, 22.82], [6.72, 6.67, 23.39], [4.8, 8.49, 24.03], [6.73, 10.34, 24.65], [4.8, 12.14, 25.25], [-0.97, 4.8, 13.69], [2.89, 8.52, 12.65]]}, "notes_on_the_results": {"doubts": ["For Ru in place of Ir, with one Ir vacancy, in the perfect crystal: the final single point at its highest point in any direction is magnetic, which lowers it by 0.11 eV in r²SCAN, and it wasn't relaxed in that state."]}, "run_times": ["search for forms and paths on the learned potential PET-MAD, 15 runs (107 to 177 atoms): 2 to 4,686 s each on 8 vCPUs (AMD EPYC, Intel Xeon).", "search for forms and paths on the learned potential PET-MAD, 2 runs (175 to 177 atoms): 7,378 to 10,783 s each on 16 vCPUs (AMD EPYC).", "force constants on the learned potential PET-MAD, from which DFT's optimiser starts, 17 runs (176 to 177 atoms): 54 to 183 s each on 8 vCPUs (AMD EPYC, Intel Xeon).", "r²SCAN relaxations of forms, paths and saddles in the DFT code, 19 runs (176 to 177 atoms): 23 to 262 s each on one H100.", "r²SCAN single point, with a search for lower electronic states, in the DFT code, 22 runs (107 to 177 atoms): 45 to 111 s each on one H100.", "PBEsol stresses of the perfect crystal, for its lattice, in the DFT code (1 atoms): 5 s on 16 vCPUs (AMD EPYC).", "PBEsol single point, with a search for lower electronic states, in the DFT code, 7 runs (176 to 177 atoms): 27 to 39 s each on one H100.", "RPBE stresses of the perfect crystal, for its lattice, in the DFT code (1 atoms): 5 s on 16 vCPUs (AMD EPYC).", "RPBE single point, with a search for lower electronic states, in the DFT code, 7 runs (176 to 177 atoms): 28 to 35 s each on one H100.", "r²SCAN single point, with a search for lower electronic states, in the DFT code, 2 runs (108 to 176 atoms): 49 to 62 s each on one H200.", "r²SCAN relaxations of forms, paths and saddles in the DFT code, 7 runs (107 to 108 atoms): 342 to 1,075 s each on 8 vCPUs (AMD EPYC 9755, Intel Xeon).", "r²SCAN single point, with a search for lower electronic states, in the DFT code (108 atoms): 365 s on 16 vCPUs (AMD EPYC).", "PBEsol single point, with a search for lower electronic states, in the DFT code, 5 runs (107 to 108 atoms): 206 to 505 s each on 8 vCPUs (AMD EPYC, AMD EPYC 9755).", "RPBE single point, with a search for lower electronic states, in the DFT code, 5 runs (107 to 108 atoms): 249 to 1,251 s each on 8 vCPUs (AMD EPYC, AMD EPYC 9755)."]}